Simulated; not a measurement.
{"series": "Selective deposition: MoCl₅ [molybdenum pentachloride] on a layer of pyridine on each surface", "what_changes": "the surface", "about": "These values are gathered from the members' own records, and the series may have further members that aren't given here. A pair of members is compared in the methods that have both. The methods disagree on it if two put it in opposite orders, each by more than any stated margin, and it's otherwise too close to tell if one is within that margin. Signs are counted likewise. A percentage is null where the mean size is within the margin. Agreement between methods doesn't show that they're right.", "quantities": [{"quantity": "the whole precursor's adsorption energy on the full layer, in eV", "methods_and_checks": ["Plane-wave PAW DFT on slabs in the DFT code. Learned potentials proposed the structures, r²SCAN+rVV10 converged them, and any other method is a single point on those. Energies have no zero-point terms. Each member has the fastest of its searched reactions, by transition-state theory at 250 °C and 10 Pa, so the sort can change along the series. A product can fall back until its by-product leaves, or until a further step uses it up, which is assumed to take a second. An H atom that splits off an arriving molecule on a metal is assumed not to return. The layer is one packing in a small periodic cell, on an ideal slab, and a missing molecule repeats in every cell. A real layer has a range of gaps, and boundaries and dirt, and can spread aside to make room. A co-reactant can also change it, as by hydrolysing a silane's remaining ligands. So these numbers don't say whether a real film grows. No barrier in a layer has been checked against a measurement. Forty cases on layers were searched again, from another seed and with twice the effort. In r²SCAN+rVV10, 76 bound states moved by 0.06 eV on average (5% of the binding), and three were lower by 0.2 to 0.9 eV. 126 reactions' tops moved by 0.15 eV (13% of their mean distance from the gas's level): 12 were lower by 0.2 to 1.3 eV, and 14 higher by 0.2 to 1.0. So the fastest rate at 250 °C moved over a hundredfold on 17 of 75 faces. Both searches share their potentials and their rules for sites, and can miss the same path. These are calculated steps on ideal slabs, and no forecast of whether or where a film grows, even where the methods agree. A rule that we built on such steps called 22 of 50 published cases of selective deposition rightly (44%), where always saying “no selectivity” gets 25."], "members": [{"member": "amorphous MoO₃ with 4.1 OH per nm² (a model of molybdenum's native oxide)", "r²SCAN+rVV10": -2.05, "rev-vdW-DF2": -1.9, "optB88-vdW": -2.17, "HSE06-D3(BJ)": -1.82}, {"member": "bare C54-TiSi₂(001)", "r²SCAN+rVV10": -2.89, "rev-vdW-DF2": -2.24, "optB88-vdW": -2.57}, {"member": "bare Cu(111)", "note": "It's held by a transfer of charge, with no bond, and so this depends on its coverage.", "r²SCAN+rVV10": -2.52, "rev-vdW-DF2": -2.05, "optB88-vdW": -2.28}, {"member": "bare Mo(110)", "note": "It's held by a transfer of charge, with no bond, and so this depends on its coverage.", "r²SCAN+rVV10": -2.51, "rev-vdW-DF2": -2.02, "optB88-vdW": -2.28}, {"member": "bare Pt(111)", "note": "It's held by a transfer of charge, with no bond, and so this depends on its coverage.", "r²SCAN+rVV10": -2.3, "rev-vdW-DF2": -1.85, "optB88-vdW": -2.14}, {"member": "bare Ru(0001)", "note": "It's held by a transfer of charge, with no bond, and so this depends on its coverage.", "r²SCAN+rVV10": -2.28, "rev-vdW-DF2": -1.83, "optB88-vdW": -2.08}, {"member": "bare TiN(100)", "note": "It's held by a transfer of charge, with no bond, and so this depends on its coverage.", "r²SCAN+rVV10": -2.52, "rev-vdW-DF2": -1.96, "optB88-vdW": -2.24}, {"member": "bare W(110)", "note": "It's held by a transfer of charge, with no bond, and so this depends on its coverage.", "r²SCAN+rVV10": -2.27, "rev-vdW-DF2": -1.79, "optB88-vdW": -2.05}, {"member": "bare cubic TaN(100), distorted", "note": "It's held by a transfer of charge, with no bond, and so this depends on its coverage. Our TaN(100) has only three planes, which may be too few. ", "r²SCAN+rVV10": -2.57, "rev-vdW-DF2": -2.05, "optB88-vdW": -2.31}], "agreement": {"margin": 0.1, "all methods": {"on_each_member's_sign": {"agree": 9, "disagree": 0}, "on_each_pair's_order": {"agree": 22, "disagree": 1, "too_close_to_tell": 13}}, "rev-vdW-DF2 against r²SCAN+rVV10": {"on_each_member's_sign": {"agree": 9, "disagree": 0}, "on_each_pair's_order": {"agree": 23, "disagree": 1, "too_close_to_tell": 12}, "mean_difference": 0.469, "mean_absolute_difference_as_percent_of_the_mean_size": 19.3, "mean_absolute_difference_in_changes_between_members_as_percent_of_their_mean_size": 50.2}, "optB88-vdW against r²SCAN+rVV10": {"on_each_member's_sign": {"agree": 9, "disagree": 0}, "on_each_pair's_order": {"agree": 22, "disagree": 1, "too_close_to_tell": 13}, "mean_difference": 0.199, "mean_absolute_difference_as_percent_of_the_mean_size": 9.3, "mean_absolute_difference_in_changes_between_members_as_percent_of_their_mean_size": 45.6}}}, {"quantity": "the energy of the fastest reaction's top on the full layer, from the reactants, in eV"}, {"quantity": "the whole precursor's adsorption energy on the layer with one molecule missing, in eV", "methods_and_checks": ["Plane-wave PAW DFT on slabs in the DFT code. Learned potentials proposed the structures, r²SCAN+rVV10 converged them, and any other method is a single point on those. Energies have no zero-point terms. Each member has the fastest of its searched reactions, by transition-state theory at 250 °C and 10 Pa, so the sort can change along the series. A product can fall back until its by-product leaves, or until a further step uses it up, which is assumed to take a second. An H atom that splits off an arriving molecule on a metal is assumed not to return. The layer is one packing in a small periodic cell, on an ideal slab, and a missing molecule repeats in every cell. A real layer has a range of gaps, and boundaries and dirt, and can spread aside to make room. A co-reactant can also change it, as by hydrolysing a silane's remaining ligands. So these numbers don't say whether a real film grows. No barrier in a layer has been checked against a measurement. Forty cases on layers were searched again, from another seed and with twice the effort. In r²SCAN+rVV10, 76 bound states moved by 0.06 eV on average (5% of the binding), and three were lower by 0.2 to 0.9 eV. 126 reactions' tops moved by 0.15 eV (13% of their mean distance from the gas's level): 12 were lower by 0.2 to 1.3 eV, and 14 higher by 0.2 to 1.0. So the fastest rate at 250 °C moved over a hundredfold on 17 of 75 faces. Both searches share their potentials and their rules for sites, and can miss the same path. These are calculated steps on ideal slabs, and no forecast of whether or where a film grows, even where the methods agree. A rule that we built on such steps called 22 of 50 published cases of selective deposition rightly (44%), where always saying “no selectivity” gets 25."], "members": [{"member": "amorphous MoO₃ with 4.1 OH per nm² (a model of molybdenum's native oxide)", "r²SCAN+rVV10": -2.01, "rev-vdW-DF2": -1.69, "optB88-vdW": -1.96, "HSE06-D3(BJ)": -1.92}, {"member": "bare C54-TiSi₂(001)", "r²SCAN+rVV10": -4.21, "rev-vdW-DF2": -4.05, "optB88-vdW": -4.12}, {"member": "bare Cu(111)", "r²SCAN+rVV10": -3.61, "rev-vdW-DF2": -2.61, "optB88-vdW": -2.91}, {"member": "bare Mo(110)", "note": "It's held by a transfer of charge, with no bond, and so this depends on its coverage.", "r²SCAN+rVV10": -2.58, "rev-vdW-DF2": -1.99, "optB88-vdW": -2.3}, {"member": "bare Pt(111)", "r²SCAN+rVV10": -2.41, "rev-vdW-DF2": -1.6, "optB88-vdW": -1.76}, {"member": "bare Ru(0001)", "note": "It binds more strongly beyond a barrier to its entry. It's held by a transfer of charge, with no bond, and so this depends on its coverage.", "r²SCAN+rVV10": -2.16, "rev-vdW-DF2": -1.7, "optB88-vdW": -1.92}, {"member": "bare TiN(100)", "r²SCAN+rVV10": -3.55, "rev-vdW-DF2": -2.45, "optB88-vdW": -2.88}, {"member": "bare W(110)", "r²SCAN+rVV10": -4.8, "rev-vdW-DF2": -4.18, "optB88-vdW": -4.13}, {"member": "bare cubic TaN(100), distorted", "note": "It's held by a transfer of charge, with no bond, and so this depends on its coverage. Our TaN(100) has only three planes, which may be too few. ", "r²SCAN+rVV10": -2.49, "rev-vdW-DF2": -1.95, "optB88-vdW": -2.23}], "agreement": {"margin": 0.1, "all methods": {"on_each_member's_sign": {"agree": 9, "disagree": 0}, "on_each_pair's_order": {"agree": 29, "disagree": 2, "too_close_to_tell": 5}}, "rev-vdW-DF2 against r²SCAN+rVV10": {"on_each_member's_sign": {"agree": 9, "disagree": 0}, "on_each_pair's_order": {"agree": 30, "disagree": 0, "too_close_to_tell": 6}, "mean_difference": 0.622, "mean_absolute_difference_as_percent_of_the_mean_size": 20.1, "mean_absolute_difference_in_changes_between_members_as_percent_of_their_mean_size": 31.7}, "optB88-vdW against r²SCAN+rVV10": {"on_each_member's_sign": {"agree": 9, "disagree": 0}, "on_each_pair's_order": {"agree": 29, "disagree": 2, "too_close_to_tell": 5}, "mean_difference": 0.401, "mean_absolute_difference_as_percent_of_the_mean_size": 13.0, "mean_absolute_difference_in_changes_between_members_as_percent_of_their_mean_size": 26.9}}}, {"quantity": "the energy of the fastest reaction's top on the layer with one molecule missing, from the reactants, in eV"}]}